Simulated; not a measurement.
{"formula": "Fr4KLiGa2F12", "space_group": "R-3m", "property": "effective masses", "method": {"name": "r²SCAN without spin–orbit coupling or phonons, as the bare bands' conductivity masses, averaged over each edge's carriers at 300 K", "program": "The DFT code and BoltzTraP2 26.3.1"}, "notes": ["A carrier's mass is the harmonic mean over directions.", "The distance to the next band is the least at one k-point, among the states within 0.1 eV of the edge.", "A density-of-states mass gives the effective density of states at 300 K, and can lie under the conductivity mass where a band isn't parabolic.", "Spin–orbit coupling on its heavy atoms can change the masses markedly.", "Values are capped at 50 mₑ. A heavier mass is only rough, and the interpolation's noise can make it far too light.", "Coordinates of k are in the reciprocal axes of the conventional cell.", "The remaining notes are on the crystal's structure and ground state.", "Nearly all the compounds of Fr from which the hull is built are copies of like elements' compounds, so a missing competing phase is likelier than usual.", "The gap of a halide in r²SCAN is typically 25 to 35% too narrow, by our tests.", "With spin–orbit coupling a gap in r²SCAN is usually too narrow, so it needn't be nearer the real one than the gap without."], "caution": "Some of these results are doubtful; see the notes after them.", "values": {"electron_mass_mₑ": 0.42, "electron_masses_by_direction_mₑ": {"in the ab plane": 0.43, "along c": 0.41}, "electron_density_of_states_mass_mₑ": 0.42, "effective_density_of_conduction_states_at_300_K_per_cm3": 6.7e+18, "conduction_bottom_at": "Γ", "distance_to_the_next_conduction_band_eV": 1.65, "hole_mass_mₑ": 31, "hole_masses_by_direction_mₑ": {"in the ab plane": 23, "along c": "over 50"}, "hole_density_of_states_mass_mₑ": 26, "effective_density_of_valence_states_at_300_K_per_cm3": 3.4e+21, "valence_top_at": "near k = (0, 0.25, 1.33)", "distance_to_the_next_valence_band_eV": 0.0}, "structure": {"cell": {"a": 6.424, "c": 30.689}, "sites": [["Fr", "6c", 0, 0, 0.133], ["Fr", "6c", 0, 0, 0.2863], ["K", "3a", 0, 0, 0], ["Li", "3b", 0, 0, 0.5], ["Ga", "6c", 0, 0, 0.4156], ["F", "18h", 0.1342, 0.8658, 0.4553], ["F", "18h", 0.1411, 0.8589, 0.6183]], "relaxed_in": "r²SCAN", "starting_structure": "a guess, made by putting other elements into another crystal's structure, with its cell estimated from like compounds, by learned potentials and a fit to DFT's volumes"}, "ground_state": {"method": "r²SCAN", "program": "dft", "energy_above_hull_meV_per_atom": 0, "magnetic_order": "none"}, "notes_on_the_results": {"notes": ["Holes, whose edge lies at a point near k = (0, 0.25, 1.33): 22.9 mₑ in the ab plane and 130 along c, with a harmonic mean of 31.5. Their density-of-states mass, with all bands and valleys, is 26.4 mₑ. At the edge's own wavevector, the next band lies 0.07 eV lower. Among the states within 0.1 eV of the edge, that vertical distance falls to zero.", "A check of the slopes at some points suggests that the interpolation makes the holes about 13% too heavy."], "on_the_method": {"known_error": "We have no test on bands as narrow as its holes', whose masses depend strongly on the functional, and whose real carriers often hop as small polarons, while in our tests the electrons' masses of 12 semiconductors were 8% off HSE06's."}}, "run_times": {"this_property": ["r²SCAN single point with band energies, 5 runs (20 atoms, 36 k-points): from 14 s (bands at 28 k-points) to 76 s (bands at 320 k-points) on 16 vCPUs (Intel Xeon), summing to 3.1 min.", "r²SCAN single point with band energies (20 atoms, 36 k-points, bands at 1 k-point): 18 s on 4 vCPUs (Intel Xeon).", "BoltzTraP2, band interpolation and Boltzmann transport (20 atoms, 15 bands, 118 irreducible k-points): 5 s on 4 vCPUs (Intel Xeon).", "Together these used 52 vCPU-minutes."]}}